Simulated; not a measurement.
{"formula": "La2SiO4Te", "space_group": "Pbcm", "property": "effective masses", "method": {"name": "r²SCAN without spin–orbit coupling or phonons, as the bare bands' conductivity masses, averaged over each edge's carriers at 300 K", "program": "The DFT code and BoltzTraP2 26.3.1"}, "notes": ["A carrier's mass is the harmonic mean over directions.", "The distance to the next band is the least at one k-point, among the states within 0.1 eV of the edge.", "Spin–orbit coupling on its heavy atoms can change the masses markedly.", "Coordinates of k are in the reciprocal axes of the conventional cell.", "The remaining notes are on the crystal's structure and ground state.", "The gap in r²SCAN is typically 20 to 30% too narrow, by our tests."], "caution": "Some of these results are doubtful; see the notes after them.", "structure": {"cell": {"a": 6.433, "b": 7.373, "c": 11.386}, "sites": [["La", "4c", 0.1114, 0.25, 0], ["La", "4d", 0.3895, 0.5423, 0.25], ["Si", "4c", 0.6131, 0.25, 0], ["O", "8e", 0.2351, 0.5814, 0.0358], ["O", "8e", 0.4547, 0.2273, 0.613], ["Te", "4d", 0.0986, 0.932, 0.25]], "relaxed_in": "r²SCAN", "starting_structure": "a guess, made by putting other elements into another crystal's structure, and relaxing or resizing it with learned potentials"}, "values": {"electron_mass_mₑ": 5.0, "electron_masses_by_direction_mₑ": {"along a": 4.7, "along b": 5.1, "along c": 5.3}, "electron_density_of_states_mass_mₑ": 5.1, "effective_density_of_conduction_states_at_300_K_per_cm3": 2.9e+20, "conduction_bottom_at": "zone-boundary point k = (0.5, 0, 0)", "distance_to_the_next_conduction_band_eV": 0.0, "hole_mass_mₑ": 0.98, "hole_masses_by_direction_mₑ": {"along b": 0.37, "along a": 4.9, "along c": 6.0}, "hole_density_of_states_mass_mₑ": 1.9, "effective_density_of_valence_states_at_300_K_per_cm3": 6.6e+19, "valence_top_at": "Γ", "distance_to_the_next_valence_band_eV": 0.0}, "ground_state": {"method": "r²SCAN", "program": "dft", "energy_above_hull_meV_per_atom": 0, "magnetic_order": "none"}, "notes_on_the_results": {"notes": ["HSE06 puts the conduction bottom at Γ, so the electrons' masses may differ from these."], "on_the_method": {"known_error": "We have no test on bands as narrow as its electrons', whose masses depend strongly on the functional, and whose real carriers often hop as small polarons, while in our tests the holes' masses of nine semiconductors were 13% off HSE06's."}}, "run_times": {"this_property": ["r²SCAN single point with band energies, 5 runs (32 atoms, 18 k-points): from 16 s (bands at 28 k-points) to 77 s (bands at 320 k-points) on 16 vCPUs (AMD EPYC), summing to 4.3 min.", "BoltzTraP2, band interpolation and Boltzmann transport (32 atoms, 27 bands, 393 irreducible k-points): 6 s on 4 vCPUs (Intel Xeon).", "Together these used 69 vCPU-minutes."]}}